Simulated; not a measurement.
{"series": "Adsorption of Ga(NMe2)3 on bixbyite In₂O₃(111)", "what_changes": "how the surface is ended", "about": "These values are gathered from the members' own records, and the series may have further members that aren't given here. A pair of members is compared in the methods that have both. The methods disagree on it if two put it in opposite orders, each by more than any stated margin, and it's otherwise too close to tell if one is within that margin. Signs are counted likewise. A percentage is null where the mean size is within the margin. Agreement between methods doesn't show that they're right.", "quantities": [{"quantity": "adsorption energy, in eV", "methods_and_checks": ["Plane-wave PAW DFT, with one adsorbate in a periodic slab's cell. A learned potential proposed the poses, r²SCAN+rVV10 relaxed the best, and the other functionals took its lowest structure, which they relaxed again on metals and left as it was elsewhere, so another form may be lower in them. Each value is for the lowest structure found in which the adsorbate stays whole, counted from the clean slab and the free adsorbate, and is negative for binding. A member that reacted in every start, or in effect in its lowest structure, is missing. Reactions weren't searched for and no barrier was calculated, so a member with no remark on a lower product may be only metastable too. Members can also differ in their cell, as each one's coverage shows, and unlike surfaces in their slab's thickness and in how fully they're ended."], "members": [{"member": "bare bixbyite In₂O₃(111)", "note": "0.6 per nm²; Ga bonded to the surface's O at 1.89 Å; counted from the monomer, though its vapour can be largely dimers; its class is unchecked against measurements; its own record has a doubt", "r²SCAN+rVV10": -3.56, "rev-vdW-DF2": -2.95, "RPBE-D3": -2.75, "HSE06-D3": -3.63}, {"member": "fluorinated bixbyite In₂O₃(111), with 10.1 F per nm²", "note": "0.6 per nm²; Ga bonded to the surface's F at 1.88 Å, with 2 In–F bonds of the slab opened; counted from the monomer, though its vapour can be largely dimers; its class is unchecked against measurements; its own record has a doubt", "r²SCAN+rVV10": -3.54, "rev-vdW-DF2": -2.98, "RPBE-D3": -2.51, "HSE06-D3": -3.43}, {"member": "hydroxylated bixbyite In₂O₃(111), with 3.4 bridging OH per nm²", "note": "0.6 per nm²; Ga bonded to the surface's O at 1.87 Å, with 2 In–O bonds of the slab opened; counted from the monomer, though its vapour can be largely dimers; its class is unchecked against measurements", "r²SCAN+rVV10": -3.0, "rev-vdW-DF2": -2.34, "RPBE-D3": -2.11, "HSE06-D3": -3.05, "ωB97M-V": -3.06}], "agreement": {"margin": 0.05, "all methods": {"on_each_member's_sign": {"agree": 3, "disagree": 0}, "on_each_pair's_order": {"agree": 2, "disagree": 0, "too_close_to_tell": 1}}, "rev-vdW-DF2 against r²SCAN+rVV10": {"on_each_member's_sign": {"agree": 3, "disagree": 0}, "on_each_pair's_order": {"agree": 2, "disagree": 0, "too_close_to_tell": 1}, "mean_difference": 0.61, "mean_absolute_difference_as_percent_of_the_mean_size": 18.1, "mean_absolute_difference_in_changes_between_members_as_percent_of_their_mean_size": 17.9}, "RPBE-D3 against r²SCAN+rVV10": {"on_each_member's_sign": {"agree": 3, "disagree": 0}, "on_each_pair's_order": {"agree": 2, "disagree": 0, "too_close_to_tell": 1}, "mean_difference": 0.91, "mean_absolute_difference_as_percent_of_the_mean_size": 27.0, "mean_absolute_difference_in_changes_between_members_as_percent_of_their_mean_size": 39.3}, "HSE06-D3 against r²SCAN+rVV10": {"on_each_member's_sign": {"agree": 3, "disagree": 0}, "on_each_pair's_order": {"agree": 2, "disagree": 0, "too_close_to_tell": 1}, "mean_difference": -0.00333, "mean_absolute_difference_as_percent_of_the_mean_size": 2.3, "mean_absolute_difference_in_changes_between_members_as_percent_of_their_mean_size": 32.1}}}]}